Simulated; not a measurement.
{"formula": "Ti6MnIn2", "space_group": "P-62m", "property": "magnetocrystalline anisotropy and orbital moments", "method": {"name": "r²SCAN with spin–orbit coupling, in the projected form, by second variation, summed by tetrahedra, without the spins' canting", "program": "dft", "known_error": "On 20 ferromagnetic metals in our tests, given their measured structures and orders, it had the measured easy direction for 16 and the anisotropy constant within a factor of two for 10, but another order can reverse its sign. r²SCAN has no unique form for spins that can tilt. On 60 random magnets with small cells, in the DFT code but with smearing, older PAW data and coarser k-meshes, the spin–orbit part in its multicollinear form, which we trust less, differed from the projected form's by a median of 21%, and had the other sign for 6."}, "notes": ["The anisotropy is for 0 K, and includes the dipolar energy. We haven't tested the orbital moments against measurements.", "An element's sites are numbered as they come in the structure.", "The remaining notes are on the crystal's structure and ground state.", "A non-collinear magnetic order, of which none was calculated, may be lower.", "r²SCAN can give a metal moments that are too large, or that the real one lacks, and can choose the wrong order."], "caution": "The crystal's structure or ground state is in some doubt; see the notes after the results.", "values": {"anisotropy_constant_MJ_per_m3": 0.085, "anisotropy_energy_meV_per_magnetic_atom": 0.086, "easy_axis": "b", "hard_axis": "c", "direction_is_clear_of_the_k_point_error": true, "orbital_moments_μB": {"spins along b": {"Ti1": -0.018, "Mn": 0.005}, "spins along [210]": {"Ti1": -0.017, "Mn": 0.004}}}, "structure": {"cell": {"a": 7.715, "c": 3.139}, "sites": [["Ti", "3f", 0.3573, 0, 0], ["Ti", "3g", 0.7477, 0, 0.5], ["Mn", "1a", 0, 0, 0], ["In", "2d", "1/3", "2/3", 0.5]], "relaxed_in": "r²SCAN", "starting_structure": "a guess, made by putting other elements into a known structure and scaling its cell"}, "ground_state": {"method": "r²SCAN", "program": "dft", "energy_above_hull_meV_per_atom": null, "magnetic_order": "antiferromagnetic"}, "notes_on_the_results": {"notes": ["In the calculated order, spins are opposed in all of the Mn–Mn pairs at 3.14 Å. The real crystal's pattern can be another.", "Spin–orbit coupling is added to the collinear state by second variation. In r²SCAN the spin moments within atomic spheres are Ti1 ±0.94 and ±0.70; Mn ±2.35 μB. The magnetic atoms are taken to be those of Mn.", "The easiest direction is b. Spins along [210] cost 0.086 meV per magnetic atom more, and along c, the hardest, 0.126. The barrier between the first two is K = 0.085 MJ/m³, to within about 0.005 from the k-points and how they are summed. The order has less symmetry than the crystal, and this is for the domain whose spins are reversed by the shortest step along [110] and kept by that along b.", "In meV per magnetic atom, the energy along [210] less that along b is made of +0.073 from spin–orbit coupling in second variation with smearing, +0.009 from removing the smearing and +0.004 from the dipolar fields between the atoms (without a sample's shape). Half the change in each element's spin–orbit energy is Ti +0.012, Mn −0.003, In +0.061. That splits what two elements cause together equally between them, and would add up to the first part if second order were exact.", "Orbital moments are means over a site's atoms, projected on orthogonalised (Löwdin) atomic orbitals, in second variation, and positive where parallel to the atom's spin.", "The dipolar part is summed over the spin density of the run without spin–orbit coupling. It leaves out each atom's field on itself, taking an atom to be all the points that lie nearest to it. With touching spheres as the atoms, it would be +0.002 meV per magnetic atom, in place of +0.004.", "In its projected form, r²SCAN sees the spin density only along the direction that is being tested, so a tilt of the spins away from that direction has no exchange field. Symmetry lets the spins cant when they lie along some of these directions. The projected form leaves out the energy of that canting, which can exceed the whole anisotropy, and reverse its sign.", "The finest k-mesh has 1,080 points. The directions' energies are summed on it by tetrahedra, which have no smearing but converge more slowly with the k-mesh. The density, the spin and orbital moments and the elements' shares have a Gaussian smearing of 0.1 eV. The PAW data and the cutoff, of 528 eV, are the defaults of the DFT code.", "The remaining notes are on the crystal's structure and ground state.", "In its magnetic order, a distortion strains the crystal by up to 0.3% and shifts atoms by up to 0.02 Å, which is averaged out in the structure that is given.", "The energy above the hull isn't given."]}, "run_times": {"this_property": ["r²SCAN single point (18 atoms, 135 k-points, spin-polarised): 2.1 min on 8 vCPUs (Intel Xeon).", "NumPy and SciPy, dipolar sum over the spin density: 17 s on 8 vCPUs (Intel Xeon).", "r²SCAN single point with force-theorem magnetic anisotropy, continued from the converged state (18 atoms, 135 k-points, 1,080-point k-mesh for the non-self-consistent bands, spin-polarised): 14 min on 8 vCPUs (Intel Xeon).", "Together these used 2.1 vCPU-hours."]}}